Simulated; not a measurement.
{"material": "amorphous Sr₄₉Si₃₇Sc₁₄ oxide", "family": "silicate, aluminate and oxynitride glasses", "design": {"Al": 0, "Mg": 0, "Sr": 49, "La": 0, "Y": 0, "Sc": 14, "Ta": 0, "Ti": 0, "nitrogen": 0}, "nominal_atomic_percent": {"Sr": 20.08, "Si": 15.16, "Sc": 5.74, "O": 59.02}, "method": "One small cell of this glass, which a learned potential quenched from the melt. r²SCAN in the DFT code relaxed the atoms without spin, in a cell whose volume the potential had set, and HSE06 was run on the result. A gap lies between a cell's highest filled and lowest empty levels at Γ, so tail and defect states count. The formation energy is from the elements' crystals and O₂ and N₂ molecules, with no correction. The quench is many orders of magnitude faster than any real melt's, and the glass has no hydrogen or pores, so a deposited film may be denser or lighter. This composition may crystallise or unmix when it is really melted.", "check_against_measurements": "None of these values has been checked against measurements.", "atoms_in_the_cell": {"O": 46, "Sc": 4, "Si": 12, "Sr": 16}, "shows_crystalline_order": false, "formation_energy_ev_per_atom": -3.257, "r2scan_gap_ev": 4.322, "hse06_gap_ev": 5.346, "relaxation": {"converged": true, "steps": 7, "energy_change_ev": -0.114, "largest_force_left_ev_per_angstrom": 0.035}, "structure_from_the_learned_potential": {"cubic_cell_side_angstrom": 10.589, "positions_angstrom": {"O": [[9.814, 8.51, 6.35], [2.899, 3.49, 5.972], [10.494, 2.332, 0.736], [5.26, 8.863, 0.841], [1.369, 5.106, 4.804], [6.498, 5.709, 9.307], [2.592, 1.198, 8.515], [10.01, 5.996, 7.179], [7.864, 7.38, 0.586], [1.718, 9.242, 6.961], [4.42, 0.692, 4.152], [2.306, 8.452, 10.3], [5.057, 3.43, 2.218], [4.463, 3.282, 8.519], [0.988, 6.117, 10.333], [7.66, 7.177, 7.184], [7.632, 9.969, 1.068], [8.791, 6.595, 4.787], [6.004, 0.227, 9.635], [10.047, 4.509, 2.197], [2.27, 6.165, 7.515], [3.353, 2.512, 0.17], [2.016, 3.81, 8.827], [9.035, 1.098, 8.011], [9.585, 9.169, 9.985], [6.802, 10.08, 4.781], [2.25, 0.449, 1.956], [5.141, 6.02, 7.129], [3.999, 5.073, 4.087], [7.876, 3.529, 8.158], [1.29, 8.289, 4.516], [7.849, 2.305, 5.879], [3.745, 6.21, 10.312], [6.541, 4.34, 4.172], [8.092, 3.555, 0.686], [8.982, 2.224, 2.899], [4.742, 10.11, 6.503], [2.331, 6.787, 1.885], [2.418, 3.053, 3.308], [5.51, 0.836, 1.533], [0.429, 0.113, 5.157], [9.569, 8.715, 2.124], [5.789, 8.086, 8.76], [10.2, 3.207, 6.764], [4.762, 8.586, 4.231], [5.729, 6.074, 2.205]], "Sc": [[3.657, 5.264, 8.52], [1.106, 4.578, 6.935], [3.684, 1.736, 2.193], [5.819, 6.952, 0.292]], "Si": [[3.087, 2.592, 9.151], [6.289, 6.749, 8.043], [9.348, 3.138, 1.591], [6.092, 10.26, 0.562], [2.317, 6.927, 0.269], [8.747, 8.764, 0.717], [0.658, 9.211, 5.701], [8.773, 2.502, 7.242], [9.079, 7.006, 6.309], [5.371, 4.749, 3.112], [2.662, 4.137, 4.478], [5.172, 10.016, 4.929]], "Sr": [[0.17, 6.769, 3.004], [0.022, 0.38, 2.802], [3.261, 8.992, 2.342], [1.646, 4.076, 1.06], [0.216, 0.741, 9.543], [2.587, 1.019, 5.995], [6.766, 1.716, 3.573], [3.894, 9.636, 8.815], [0.579, 7.807, 8.579], [7.127, 7.934, 3.366], [7.301, 10.061, 7.467], [8.865, 5.187, 9.693], [9.141, 4.076, 4.572], [6.058, 2.771, 10.387], [5.908, 3.715, 6.504], [3.263, 7.195, 5.568]]}}, "structure_relaxed_by_dft": {"cubic_cell_side_angstrom": 10.589, "positions_angstrom": {"O": [[9.828, 8.505, 6.38], [2.903, 3.511, 5.988], [10.533, 2.347, 0.721], [5.298, 8.853, 0.831], [1.346, 5.087, 4.812], [6.515, 5.739, 9.327], [2.555, 1.202, 8.492], [10.014, 5.992, 7.202], [7.835, 7.427, 0.602], [1.754, 9.218, 6.936], [4.463, 0.745, 4.195], [2.337, 8.43, 10.289], [5.055, 3.438, 2.212], [4.458, 3.263, 8.521], [0.969, 6.119, 10.298], [7.658, 7.165, 7.179], [7.645, 10.028, 1.04], [8.816, 6.605, 4.799], [5.985, 0.244, 9.636], [10.061, 4.536, 2.158], [2.269, 6.145, 7.498], [3.329, 2.454, 0.162], [2.019, 3.81, 8.82], [8.982, 1.109, 7.985], [9.592, 9.165, 9.985], [6.817, 10.079, 4.79], [2.296, 0.393, 2.065], [5.15, 6.01, 7.135], [3.969, 5.064, 4.068], [7.847, 3.546, 8.126], [1.269, 8.276, 4.509], [7.842, 2.337, 5.844], [3.722, 6.166, 10.297], [6.534, 4.367, 4.163], [8.114, 3.514, 0.673], [9.03, 2.242, 2.893], [4.785, 10.178, 6.539], [2.303, 6.751, 1.856], [2.403, 3.02, 3.341], [5.487, 0.814, 1.546], [0.427, 0.104, 5.179], [9.57, 8.736, 2.114], [5.783, 8.094, 8.744], [10.188, 3.21, 6.789], [4.738, 8.625, 4.294], [5.691, 6.101, 2.214]], "Sc": [[3.645, 5.253, 8.51], [1.105, 4.57, 6.924], [3.683, 1.687, 2.242], [5.843, 6.958, 0.299]], "Si": [[3.08, 2.578, 9.147], [6.287, 6.747, 8.047], [9.389, 3.146, 1.581], [6.09, 10.27, 0.558], [2.296, 6.907, 0.246], [8.738, 8.801, 0.717], [0.671, 9.201, 5.703], [8.733, 2.512, 7.219], [9.095, 7.003, 6.327], [5.36, 4.753, 3.102], [2.646, 4.125, 4.488], [5.194, 10.052, 4.966]], "Sr": [[0.145, 6.766, 2.988], [0.047, 0.371, 2.813], [3.295, 8.923, 2.336], [1.699, 4.095, 1.071], [0.168, 0.788, 9.502], [2.58, 1.03, 5.978], [6.811, 1.713, 3.552], [3.882, 9.662, 8.789], [0.593, 7.82, 8.581], [7.106, 7.949, 3.415], [7.294, 10.029, 7.509], [8.891, 5.156, 9.683], [9.142, 4.079, 4.552], [6.049, 2.775, 10.395], [5.872, 3.683, 6.481], [3.242, 7.163, 5.543]]}}, "run_times": ["a learned potential's quench at 7 K/ps in LAMMPS, 4 melts to a run, 4 runs (398 to 400 atoms): 3,008 to 3,203 s each on 4 vCPUs (AMD EPYC).", "a learned potential's quench of 6 small cells in LAMMPS (78 atoms): 189 s on 4 vCPUs (AMD EPYC).", "r²SCAN relaxation, 6 runs (78 to 83 atoms): 45 to 90 s each on 16 vCPUs (Intel Xeon).", "r²SCAN single point, 6 runs (78 to 83 atoms): 7 to 15 s each on 16 vCPUs (Intel Xeon).", "HSE06 single point, 6 runs (78 to 83 atoms): 20 to 43 s each on 16 vCPUs (AMD EPYC, Intel Xeon)."]}